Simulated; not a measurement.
{"formula": "LiLuF4", "space_group": "I4_1/a", "property": "the elastic constants, and the bulk, shear and Young's moduli", "method": {"name": "small strains, starting from the crystal as relaxed in LDA", "program": "our DFT code", "run_in": "LDA", "as_run": ["Our DFT code strained the relaxed crystal, in LDA."], "in_general": "The cell is strained slightly along each independent direction, its atoms are relaxed, and the elastic constants are read from the stresses, in the ground state's own method and magnetic order. The moduli are Hill's means for a dense polycrystal at 0 K. They say how a perfect crystal gives at first, and nothing of when it yields or breaks. Our DFT code, VASP or ABINIT gives the forces and stresses, and our own scripts fit the constants to them. Outside our DFT code they also relax the atoms, and they correct VASP's stress for its cutoff."}, "notes": ["Our DFT code strained the relaxed crystal, in LDA."], "structure": {"origin_choice": 2, "cell": {"a": 5.021, "c": 10.329}, "sites": [["Li", "4a", 0, 0.25, 0.125], ["Lu", "4b", 0, 0.25, 0.625], ["F", "16f", 0.1655, 0.0317, 0.7941]], "relaxed_in": "LDA", "starting_structure": "a guess, made by putting other elements into another crystal's structure, and relaxing or resizing it with learned potentials"}, "values": {"bulk_modulus_in_GPa": 103, "shear_modulus_in_GPa": 36, "Young's_modulus_in_GPa": 96}, "notes_on_the_results": {"notes": ["Elastic constants in GPa (atoms relaxed under strains of about 1%, x along a and y in the plane of a and b): C₁₁ = 147, C₁₂ = 67.7, C₁₃ = 77.7, C₃₃ = 195, C₄₄ = 43.9, C₆₆ = 21.3, C₁₆ = 13.1.", "A polycrystal, by Hill's mean: bulk modulus 103 GPa, shear modulus 35.7 GPa, Young's modulus 95.9 GPa, Poisson's ratio 0.34."]}, "run_times": {"this_calculation": ["Our DFT code, LDA relaxation in a fixed cell for the elastic constants, 3 runs (12 atoms, 128 k-points): from 7 s (1 step) to 15 s (4 steps) on 4 vCPUs (AMD EPYC), summing to 36 s.", "Our DFT code, LDA relaxation in a fixed cell for the elastic constants, 2 runs (12 atoms, 128 k-points, 4 steps): 10 to 15 s each on 16 vCPUs (Intel Xeon).", "Together these used 9.1 vCPU-minutes."]}}